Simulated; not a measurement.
{"reaction": "Ru(cymene)(tmm) + F → Ru(cyclo[C(CH(CH2)(CH3))CHCHC(CH3)CHCH])(tmm) + HF", "what": "Abstraction in the gas: F takes H from C.", "abbreviations": {"tmm": "trimethylenemethane, C4H6", "cymene": "p-cymene, C10H14"}, "about": "One reaction of two uncharged molecules in the gas. The first is a precursor for atomic layer or chemical vapour deposition, a fragment of one or the product of its earlier exchanges, and the other a co-reactant, etchant, by-product or radical that it may meet. Such reactions run where doses overlap, and are only analogues of those on a surface. The reaction was listed by rule, so the same pair may react faster in another way, and its molecules may never have been made. Each is taken as a monomer, though some, such as BH3 and many of Al's, dimerise. Formulas show which atoms are joined, and no multiple bonds.", "method": {"program": "PySCF 2.15.1, in Gaussian basis sets with density fitting. Elements beyond Kr have scalar-relativistic core potentials, and lighter ones no relativity.", "search": "The learned potential OrbMol-v2 searched each molecule's shapes, conformers and spins. It sought the path from random guesses with the bonds half made, and by drawing the free molecules together, and followed each saddle down on both sides. Isomers of one complex are taken to interconvert freely.", "structures": "The lowest few forms of each molecule and the lowest path's saddles were relaxed in ωB97X-D3(BJ), in def2-TZVP with def2-SVP on C and H. So were that path's intermediates, and the reactants' complex and the deepest one where the potential binds them by over 34 kJ/mol, in one whole spin. That functional also gave the harmonic vibrations (by finite differences), the dipoles, the Mayer bond orders and the Hirshfeld charges, whose free atoms are spherical, spin-restricted Hartree–Fock ones.", "energies": "Single points on those structures in def2-TZVPD, with no counterpoise correction. ωB97M-V is the main method, and each molecule has the spin that is lowest in it. Open shells are unrestricted, and so is a singlet saddle, pair's complex or molecule with a partly filled d shell, where ωB97X-D3(BJ) finds that lower. Those states were tested for stability only in that functional, from which the others start. The d⁰ molecules of Cr, Ru and Os were tested too, unless a doubt says otherwise, but are taken as open shells only where all four functionals prefer that by 8 kJ/mol or more, since exact exchange favours it. Other singlet molecules are restricted and untested. r²SCAN has no exact exchange, and usually puts barriers too low. Spin–orbit coupling is left out, but for the levels of free O, OH and halogen atoms, which are from separate first-order PBE0 runs in our DFT code.", "thermal_terms": "Ideal gases at 1 bar, of rigid rotors with unscaled harmonic vibrations, each in one conformer. The entropy of modes under about 100 cm⁻¹ is damped by Grimme's formula. All the methods share these terms."}, "known_errors": ["Against measurements on small molecules, ωB97M-V missed three of our five marks. Its reaction enthalpies are off by 7 kJ/mol on average (8%) in 27 cases with no transition metal, which passed, and by 20 (24%) in 14 with one, which missed. Its 16 rates of abstraction are off threefold on average, which passed. Its 12 other rates are off twentyfold, and their changes between like cases by 106%, which missed. The worst are its only two of transition metals: Ti(NMe2)4 with NH3 is ten million times too slow, for no known reason, and Fe(CO)4 with H2, which changes spin, 20,000 times too fast. Its 20 activation energies are off by 7 kJ/mol (42%), which missed. In that order CCSD(T), which lacks that Ti case, is off by 6%, 16%, elevenfold, eightfold and 21%. Four more cases have no calculated rate. Nearly all the rates are of silanes and germanes, and none is of Mo, W, Ru, Rh or Ir, nor of an exchange between centres, a silylation, an addition to an oxo or a transfer of O.", "In 47 random cases with a rate, most of them small, a separate search from other random starts gave one over ten times higher in 1 (2%), by 300,000 times, and over ten times lower in 2.", "DFT refines only the potential's lowest saddle for a stage, unless that fails. "], "molecules": {"Ru(cymene)(tmm)": {"spin": "singlet", "reacting_bonds": ["C–H 1.10 Å, order 0.97"], "charges_e": ["Ru +0.34", "C -0.12"], "dipole_D": 2.53, "symmetry_number": 1}, "F": {"spin": "doublet", "dipole_D": 0.0, "symmetry_number": 1}, "Ru(cyclo[C(CH(CH2)(CH3))CHCHC(CH3)CHCH])(tmm)": {"spin": "doublet", "charges_e": ["Ru +0.34"], "dipole_D": 2.6, "symmetry_number": 1}, "HF": {"spin": "singlet", "reacting_bonds": ["F–H 0.93 Å, order 0.97"], "charges_e": ["F -0.22"], "dipole_D": 1.9, "symmetry_number": 1}}, "reaction_enthalpy_at_298_K_kJ_mol": {"ωB97M-V": -137.3, "PW6B95-D3(BJ)": -138.4, "PBE0-D3(BJ)": -140.4, "r²SCAN-D4": -153.1, "range": "15.8 kJ/mol, 11% of their mean size", "signs": "agree"}, "of_which_zero_point_kJ_mol": -15.1, "reaction_entropy_at_298_K_J_mol_K": 22.8, "ωB97M-V_reaction_free_energy_at_1_bar_kJ_mol": {"100 °C": -145.9, "200 °C": -148.5, "300 °C": -151.2, "400 °C": -154.1}, "paths": [{"whole_spin": "doublet", "tries": 224, "path": "The lowest found, which DFT didn't confirm whole, so it has no rate. A lower one may exist.", "stages": [{"no_saddle_in_DFT": "The potential has one between the reactants' complex and the products' complex. DFT converged no saddle from it.", "electronic_energy_of_the_potentials_saddle_over_the_free_reactants_kJ_mol": {"ωB97M-V": -57.7, "PW6B95-D3(BJ)": -76.2, "PBE0-D3(BJ)": -69.1, "r²SCAN-D4": -101.9, "range": "44.2 kJ/mol, 58% of their mean size", "signs": "agree"}}], "lowest_complexes_found": [{"what": "the reactants' complex", "enthalpy_over_the_free_reactants_at_298_K_kJ_mol": {"ωB97M-V": -218.3, "PW6B95-D3(BJ)": -220.4, "PBE0-D3(BJ)": -205.4, "r²SCAN-D4": -235.3, "range": "29.9 kJ/mol, 14% of their mean size", "signs": "agree"}, "entropy_at_298_K_J_mol_K": -113.6, "parting": ["C–H 1.10 Å, order 0.95"], "forming": ["F–H 2.28 Å, order 0.03"], "other_bonds_between_the_two": ["Ru–F 2.03 Å, order 0.53"], "charge_on_the_first_reactants_atoms_e": 0.4, "spin_on_them": 0.94}]}], "run_times": ["search over shapes, conformers and spins, with the learned potential OrbMol-v2, 2 runs (34 to 35 atoms): 270 to 330 s each on 16 vCPUs (AMD EPYC).", "ωB97X-D3(BJ) relaxations and vibrations, and single points in four functionals, in PySCF, 2 runs (34 to 35 atoms): 7,254 to 9,365 s each on 16 vCPUs (AMD EPYC).", "ωB97X-D3(BJ) relaxations and vibrations, and single points in four functionals, in PySCF, 2 runs (1 to 2 atoms): 7 to 10 s each on 4 vCPUs (AMD EPYC, Intel Xeon).", "search over shapes, conformers and spins, with the learned potential OrbMol-v2 (2 atoms): 12 s on 4 vCPUs (AMD EPYC).", "search for a reaction's path, with the learned potential OrbMol-v2, 2 runs (36 atoms): 2,464 to 2,689 s each on 16 vCPUs (AMD EPYC).", "ωB97X-D3(BJ) saddle search and vibrations, and single points in four functionals, in PySCF (36 atoms): 48,934 s on 16 vCPUs (AMD EPYC).", "ωB97X-D3(BJ) relaxation of a complex, its vibrations, and single points in four functionals, in PySCF (36 atoms): 19,088 s on 16 vCPUs (AMD EPYC)."]}